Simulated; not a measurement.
{"property": "how strain changes a point defect's energies", "host": "polar orthorhombic HfO2", "formula": "HfO2", "defect": "La on a site of Hf paired with Ta on a site of Hf", "symbol": "La_Hf–Ta_Hf", "method": "Plane-wave PAW DFT, in a supercell of 144 sites with one k-point away from Γ, Gaussian smearing of 0.01 eV and no symmetry, at 0 K and without vibrations, dispersion or spin–orbit coupling. Each charge starts from its own lowest site, structure and spin, which a search of many sites, rebonded shapes and random moves had found in r²SCAN and HSE06, without strain and with an older build. HSE06 relaxed the atoms to 0.005 eV/Å without strain, and to 0.01 at each strain of the series. DD-r²SCAN and r²SCAN each moved the atoms again, without strain. Each method has its own lattice and elastic constants, and its cutoff's middle is 510 eV in HSE06, 570 eV in DD-r²SCAN and 570 eV in r²SCAN. DD-r²SCAN is a dielectric-dependent global hybrid on r²SCAN, whose 21.2% of exact exchange is the inverse of r²SCAN's optical permittivity. Each relaxed cell was searched for lower electronic states, with an open shell's net spin held. A strained one starts from the unstrained structure and magnetic order, so another form may come lower under strain. Dipoles come from the stress less the perfect supercell's, averaged over the defect's own symmetry. Charged formation energies have Kumagai and Oba's correction, with r²SCAN's static permittivity and its slope in the strain. Their dipoles take the band edge's own slope, in place of the program's estimated offset.", "known_error": "Against measurements, and as a share of their mean size, HSE06 missed the volumes of 12 dopants in Si, Ge, GaAs and diamond by 20% on average, the pressure shifts of 16 levels in Si, Ge, GaAs and InP by 19%, and the traceless dipoles of 6 defects in Si and diamond by 26%, with every clear sign right. Most of those levels' shifts are largely the band's own. No other host was checked, and so no oxide or nitride.", "definitions": "Strain and stress are positive in tension. The conventional cell's a lies along x and its b in the plane of x and y, and tensors are listed as xx, yy, zz, yz, xz and xy. The elastic dipole is minus the formation energy's slope in the strain, with the atoms' chemical potentials fixed. The relaxation volume is that energy's slope in the pressure, where 1 Å³ is 6.24 meV/GPa. It's the crystal's change of volume at a fixed number of sites. An atom's listed neighbours are only its nearest, and may leave out bonds that are over about a tenth longer. A charged defect's values depend on where its electrons go, and have the Fermi level tied to the valence band's top unless they name the conduction band. Where a strain splits either edge, dipoles and slopes take its mean, while the series takes the highest valence state and the lowest conduction one. Under biaxial strain the crystal is a film on the named plane with a free face, and under uniaxial stress a bar along the named direction with free sides, both by linear elasticity. The values hold only for the printed form and its copies under the host's symmetry. Any form on an unlike site or along an unlike bond wasn't strained, though it can lie close in energy and have slopes of the other sign.", "notes": ["By the search it can also take the charge -6, -5, -4, +1 and +2, at which it wasn't strained.", "All the methods share a supercell and k-point that needn't have the host's symmetry. Where an unpaired electron has nearly equal orbitals to choose from, that can pick one or turn the dipole."], "host_crystal": {"space_group": "Pca2_1", "a_b_c_Å": {"HSE06": [5.245, 5.034, 5.061], "DD-r²SCAN": [5.226, 5.017, 5.043], "r²SCAN": [5.246, 5.03, 5.059]}, "volume_per_atom_Å3": {"HSE06": 11.14, "DD-r²SCAN": 11.02, "r²SCAN": 11.12}, "bulk_modulus_GPa": {"HSE06": 222, "DD-r²SCAN": 235, "r²SCAN": 223}, "elastic_constants_in_HSE06_GPa": {"C11": 384, "C12": 146, "C13": 108, "C22": 425, "C23": 134, "C33": 416, "C44": 100, "C55": 93, "C66": 137}, "band_gap_eV": {"HSE06": 6.09, "DD-r²SCAN": 6.9, "r²SCAN": 4.94}, "gap_under_pressure_meV_per_GPa": {"HSE06": 8.8, "DD-r²SCAN": 11.3, "r²SCAN": 11.1}, "dipole_to_add_per_unit_charge_for_the_conduction_band_in_HSE06_eV": [-0.1, 2.9, 3.4, 0.0, 0.0, 0.0]}, "states": [{"charge": 0, "net_spin_μB": 0, "structure_in_HSE06": {"point_group_within_0.1_Å": "1", "in_words": "One Ta has 7 O at 1.92 to 2.28 Å, and lies on a site of Hf, which in the perfect crystal has 7 neighbours at a mean 2.15 Å. One La has 7 O at 2.25 to 2.44 Å and 1 O at 2.92 Å, and lies on a site of Hf, which in the perfect crystal has 7 neighbours at a mean 2.15 Å. The host's other largest moves are O by 0.34 Å.", "nearest_atoms_Å": ["La 0.13 1.32 1.32", "Ta -0.13 -1.32 -1.32", "O 0.72 0.29 -1.94", "O -0.70 -0.53 0.34", "O -1.10 -2.60 -2.53", "O 1.20 -2.27 -0.08", "O -1.83 -0.32 -1.98", "O 1.45 -2.25 -2.53", "O -1.35 -2.76 -0.04", "O -1.28 2.54 2.65", "O 2.11 0.34 0.46", "O 0.84 0.38 3.38", "O -1.47 2.52 -0.05", "O 1.39 2.88 -0.06", "O 1.53 2.84 2.64", "O -1.76 -0.20 2.95"]}, "Bader_charges_and_volumes_in_HSE06": "Ta +3.10 e and 8.9 Å³; La +2.19 e and 15.9 Å³; the perfect host's Hf +2.78 e and 9.7 Å³; the perfect host's O -1.39 e and 11.9 Å³", "elastic_dipole_eV": {"HSE06": [14.1, 15.9, 15.6, 4.0, 2.1, 1.3], "DD-r²SCAN": [14.9, 16.8, 16.3, 4.1, 2.3, 1.3], "r²SCAN": [14.5, 16.5, 16.1, 3.9, 2.0, 1.3]}, "relaxation_volume_Å3": {"HSE06": 10.9, "DD-r²SCAN": 10.9, "r²SCAN": 11.3}, "slopes_of_the_formation_energy": {"meV_per_%_of_biaxial_strain": {"(0 0 1)": {"HSE06": -209, "DD-r²SCAN": -219, "r²SCAN": -214}}, "meV_per_%_of_strain_under_uniaxial_stress": {"[1 0 0]": {"HSE06": -68, "DD-r²SCAN": -69, "r²SCAN": -67}}}}, {"charge": -1, "net_spin_μB": 1, "structure_in_HSE06": {"point_group_within_0.04_Å": "1", "in_words": "One Ta has 7 O at 1.94 to 2.26 Å, and lies on a site of Hf, which in the perfect crystal has 7 neighbours at a mean 2.15 Å. One La has 7 O at 2.21 to 2.47 Å and 1 O at 2.89 Å, and lies 0.20 Å from a site of Hf, which in the perfect crystal has 7 neighbours at a mean 2.15 Å. The host's other largest moves are O by 0.41 Å and O by 0.32 Å. The largest moments, in μB, are 0.68 on Ta.", "nearest_atoms_Å": ["La 0.13 -1.28 -1.24", "Ta -0.13 1.28 1.24", "O 0.83 -0.37 0.88", "O 1.28 2.22 2.44", "O -0.66 0.27 3.00", "O -1.17 2.63 -0.04", "O -1.78 0.17 0.38", "O -1.34 2.60 2.45", "O -0.80 0.44 -2.26", "O 1.46 2.22 -0.07", "O -1.28 -2.56 0.06", "O 2.10 -0.34 -2.14", "O -1.46 -2.54 -2.64", "O 1.53 -2.84 0.06", "O 1.38 -2.88 -2.64"]}, "Bader_charges_and_volumes_in_HSE06": "Ta +2.67 e and 10.5 Å³; La +2.18 e and 16.0 Å³", "elastic_dipole_eV": {"HSE06": [14.8, 20.3, 19.0, -5.1, 1.6, -0.1], "DD-r²SCAN": [16.6, 21.8, 20.2, -5.3, 1.7, -0.2], "r²SCAN": [15.6, 20.7, 19.6, -5.1, 1.6, -0.3]}, "relaxation_volume_Å3": {"HSE06": 12.9, "DD-r²SCAN": 13.2, "r²SCAN": 13.3}, "relaxation_volume_with_the_Fermi_level_at_the_conduction_band_Å3": {"HSE06": 11.5, "DD-r²SCAN": 11.4, "r²SCAN": 11.5}, "slopes_of_the_formation_energy": {"meV_per_%_of_biaxial_strain": {"(0 0 1)": {"HSE06": -240, "DD-r²SCAN": -263, "r²SCAN": -246}}, "meV_per_%_of_strain_under_uniaxial_stress": {"[1 0 0]": {"HSE06": -57, "DD-r²SCAN": -64, "r²SCAN": -60}}}}, {"charge": -3, "net_spin_μB": 1, "structure_in_HSE06": {"point_group_within_0.04_Å": "1", "in_words": "One Ta has 5 O at 2.00 to 2.20 Å and 1 O at 2.38 Å, and lies 0.56 Å from a site of Hf, which in the perfect crystal has 7 neighbours at a mean 2.15 Å. One La has 8 O at 2.23 to 2.57 Å, and lies 0.22 Å from a site of Hf, which in the perfect crystal has 7 neighbours at a mean 2.15 Å. The host's other largest moves are O by 0.53 Å, O by 0.50 Å, O by 0.49 Å and O by 0.38 Å. The largest moments, in μB, are 0.57 on Ta.", "nearest_atoms_Å": ["La 0.33 -1.16 -1.33", "Ta -0.33 1.15 1.33", "O 0.96 -0.31 0.88", "O -1.46 0.19 -0.08", "O -0.24 0.55 3.34", "O -1.08 2.84 2.41", "O -0.98 2.65 -0.13", "O -0.57 0.54 -2.46", "O -1.06 -2.43 0.00", "O 2.32 -0.23 -2.24", "O 1.50 2.30 2.33", "O -1.25 -2.41 -2.74", "O 1.76 -2.71 -0.06", "O 1.60 -2.76 -2.75"]}, "Bader_charges_and_volumes_in_HSE06": "Ta +1.91 e and 13.8 Å³; La +2.18 e and 15.9 Å³", "elastic_dipole_eV": {"HSE06": [15.6, 24.8, 34.2, -8.6, -0.5, -1.5], "DD-r²SCAN": [17.5, 26.5, 35.6, -8.9, -0.3, -2.0], "r²SCAN": [16.7, 25.3, 34.9, -8.5, -0.5, -1.7]}, "relaxation_volume_Å3": {"HSE06": 17.8, "DD-r²SCAN": 18.1, "r²SCAN": 18.4}, "relaxation_volume_with_the_Fermi_level_at_the_conduction_band_Å3": {"HSE06": 13.6, "DD-r²SCAN": 12.7, "r²SCAN": 13.1}, "slopes_of_the_formation_energy": {"meV_per_%_of_biaxial_strain": {"(0 0 1)": {"HSE06": -205, "DD-r²SCAN": -226, "r²SCAN": -211}}, "meV_per_%_of_strain_under_uniaxial_stress": {"[1 0 0]": {"HSE06": -26, "DD-r²SCAN": -31, "r²SCAN": -30}}}}], "levels": [{"transition": "(0/-1)", "notes": ["These charges' lowest forms are different centres, on unlike sites, along unlike axes or with their parts exchanged. So this level and its shifts hold only if the defect can move from one to the other."], "above_the_valence_band_eV": {"HSE06": 4.8, "DD-r²SCAN": 5.18, "r²SCAN": 4.05}, "growth_of_its_distance_from_the_valence_band_meV_per_GPa": {"HSE06": 12, "DD-r²SCAN": 15, "r²SCAN": 13}, "growth_of_its_distance_from_the_conduction_band_meV_per_GPa": {"HSE06": -3, "DD-r²SCAN": -3, "r²SCAN": -2}}, {"transition": "(-1/-3)", "above_the_valence_band_eV": {"HSE06": 5.25, "DD-r²SCAN": 5.74, "r²SCAN": 4.42}, "growth_of_its_distance_from_the_valence_band_meV_per_GPa": {"HSE06": 15, "DD-r²SCAN": 15, "r²SCAN": 16}, "growth_of_its_distance_from_the_conduction_band_meV_per_GPa": {"HSE06": -7, "DD-r²SCAN": -4, "r²SCAN": -5}}], "agreement_of_the_methods": "Each of the defect's volumes and slopes has 3 methods. Of the 14 that aren't close to zero, they agree on every sign, and their range is a median 6% of the largest size. They agree on the order of the charges' volumes.", "series_in_HSE06": {"hydrostatic_pressure": {"volume_change_%": [-1.5, 0.0, 1.5], "pressure_GPa": [3.48, 0.0, -3.15], "band_gap_eV": [6.121, 6.085, 6.062], "charge_0": {"change_in_formation_energy_meV": [227, 0, -228], "mean_distance_from_Ta_to_its_5_nearest_O_Å": [1.996, 1.997, 1.997], "mean_distance_from_La_to_its_7_nearest_O_Å": [2.357, 2.369, 2.382]}, "charge_-1": {"change_in_formation_energy_meV": [275, 0, -259], "mean_distance_from_Ta_to_its_6_nearest_O_Å": [2.09, 2.096, 2.102], "mean_distance_from_La_to_its_7_nearest_O_Å": [2.369, 2.381, 2.394]}, "charge_-3": {"change_in_formation_energy_meV": [374, 0, -356], "mean_distance_from_Ta_to_its_5_nearest_O_Å": [2.092, 2.096, 2.1], "mean_distance_from_La_to_its_7_nearest_O_Å": [2.383, 2.394, 2.406]}, "(0/-1)_between_different_centres_above_the_valence_band_eV": [4.852, 4.804, 4.773], "(-1/-3)_above_the_valence_band_eV": [5.304, 5.255, 5.207]}, "biaxial_strain_on_(0 0 1)": {"strain_%": [-2.0, -1.0, 0.0, 1.0, 2.0], "stress_GPa": [-10.51, -5.04, 0.0, 4.52, 8.34], "volume_change_per_unit_strain": 1.42, "band_gap_eV": [6.093, 6.098, 6.085, 6.081, 6.102], "rise_of_the_valence_top_beyond_its_mean_slope_meV": [17, -2, 0, -3, -18], "charge_0": {"change_in_formation_energy_meV": [396, 204, 0, -213, -434], "mean_distance_from_Ta_to_its_5_nearest_O_Å": [1.992, 1.995, 1.997, 1.997, 1.994], "mean_distance_from_La_to_its_7_nearest_O_Å": [2.349, 2.358, 2.369, 2.381, 2.393]}, "charge_-1": {"change_in_formation_energy_meV": [457, 241, 0, -234, -448], "mean_distance_from_Ta_to_its_6_nearest_O_Å": [2.085, 2.091, 2.096, 2.101, 2.103], "mean_distance_from_La_to_its_7_nearest_O_Å": [2.362, 2.371, 2.381, 2.392, 2.404]}, "charge_-3": {"change_in_formation_energy_meV": [298, 197, 0, -201, -376], "mean_distance_from_Ta_to_its_5_nearest_O_Å": [2.091, 2.093, 2.096, 2.099, 2.102], "mean_distance_from_La_to_its_7_nearest_O_Å": [2.376, 2.385, 2.394, 2.404, 2.415]}, "(0/-1)_between_different_centres_above_the_valence_band_eV": [4.865, 4.841, 4.804, 4.783, 4.79], "(-1/-3)_above_the_valence_band_eV": [5.176, 5.233, 5.255, 5.272, 5.291]}, "uniaxial_stress_along_[1 0 0]": {"strain_%": [-1.0, 0.0, 1.0], "stress_GPa": [-3.36, 0.0, 3.11], "volume_change_per_unit_strain": 0.54, "band_gap_eV": [6.071, 6.085, 6.102], "charge_0": {"change_in_formation_energy_meV": [66, 0, -70], "mean_distance_from_Ta_to_its_5_nearest_O_Å": [1.998, 1.997, 1.995], "mean_distance_from_La_to_its_7_nearest_O_Å": [2.365, 2.369, 2.373]}, "charge_-1": {"change_in_formation_energy_meV": [57, 0, -57], "mean_distance_from_Ta_to_its_6_nearest_O_Å": [2.096, 2.096, 2.097], "mean_distance_from_La_to_its_7_nearest_O_Å": [2.377, 2.381, 2.385]}, "charge_-3": {"change_in_formation_energy_meV": [24, 0, -26], "mean_distance_from_Ta_to_its_5_nearest_O_Å": [2.097, 2.096, 2.095], "mean_distance_from_La_to_its_7_nearest_O_Å": [2.39, 2.394, 2.398]}, "(0/-1)_between_different_centres_above_the_valence_band_eV": [4.795, 4.804, 4.817], "(-1/-3)_above_the_valence_band_eV": [5.239, 5.255, 5.27]}}, "run_times": ["HSE06 relaxation and search for lower states of the perfect supercell, in the DFT code (144 atoms): 43 s on one H200.", "HSE06 relaxation and search for lower states, in the DFT code, 3 runs (144 atoms): 43 to 64 s each on one H100.", "HSE06 relaxations and searches for lower states under strain of the perfect supercell, in the DFT code, 3 runs (144 atoms): 71 to 142 s each on one H200.", "HSE06 relaxations and searches for lower states under strain, in the DFT code, 3 runs (144 atoms): 288 to 413 s each on one H100.", "DD-r²SCAN relaxation and search for lower states of the perfect supercell, in the DFT code (144 atoms): 57 s on one H100.", "DD-r²SCAN relaxation and search for lower states, in the DFT code, 3 runs (144 atoms): 56 to 78 s each on one H100.", "r²SCAN relaxation and search for lower states of the perfect supercell, in the DFT code (144 atoms): 171 s on 16 vCPUs (AMD EPYC).", "r²SCAN relaxation and search for lower states, in the DFT code, 3 runs (144 atoms): 243 to 355 s each on 16 vCPUs (AMD EPYC 9755, Intel Xeon 6975P-C)."]}